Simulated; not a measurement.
{"property": "nucleation of a metal on a surface: a small cluster, flat against heaped", "metal": "Mo", "atoms": 4, "substrate": "Ag(111)", "series": ["Mo clusters on Ag(111), by the number of atoms", "Clusters of 4 atoms on Ag(111), by the metal", "Clusters of 4 Mo atoms, by the substrate"], "slab": "The slab was cut from the bulk crystal, and its lowest 32 atoms are held. Its cell has 64 atoms.", "method": "Plane-wave PAW DFT, with a dipole correction, a 3×3 k-mesh and 0.15 eV of Gaussian smearing, from which the energies are extrapolated to none. r²SCAN+rVV10 (cutoff 450 eV) chose the structures. RPBE (420 eV) and PBEsol (420 eV) relaxed those again wherever they give a value, with no wider search. Each of these has its own lattice constant. In the DFT code each final energy had a search for lower electronic states with collinear spins, which doesn't try every magnetic order. There is no spin–orbit, zero-point or thermal term, and no vibrations were calculated. The free atom is in each method's lowest state, which needn't be the real atom's.", "search": "The learned potentials PET-MAD-S v1.6.0 and PET-OMat-S v1.0.0 (with D3) relaxed 200 random, grown and altered starts, and any that split or came within 4.3 Å of its periodic image was dropped. r²SCAN+rVV10 at 450 eV on a 2×2 k-mesh shifted off Γ began to relax 12 of their low structures, and went on with 9, of which 4 had the full settings. A potential also chose some of the relaxations' steps, but every structure here ends on DFT's own forces (at most 0.06 eV/Å, or 0.08 in the other relaxed methods).", "definitions": "A cluster is heaped if an atom sits on top of others, or stands over 1.2 Å above one and clearly further from the slab, so an upright one counts. Any other is called flat, and can be tilted, puckered or even three-dimensional. Either may be a saddle. One under which a bond of the slab has parted counts apart, as reacted. Reactions, alloying and defects weren't searched for. But for their difference, the energies are of the lower of flat and heaped, and a positive binding is a gain.", "known_errors": "This method missed our own marks against measurements. In r²SCAN+rVV10, dimers' binding on metals had a median error of 47% (0.09 eV; always guessing the measured median gives 34%), too strong in 6 of 14, with the right sign in 10 of 11 changes over 0.1 eV. Lone atoms' binding, nearly all on metals, had a median error of 26% (0.53 eV; always guessing the measured median gives 15%), too strong in 21 of 26, with the right sign in 48 of 62 changes over 0.1 eV. Whether the flat cluster of six is the lower gave the observed wetting in 50 of 59 pairs, and wrongly said 'wets' in 9 and 'does not wet' in 0, while guessing that metals alone are wetted gets 50. No nitride, silica or passivated face was among these. A search of twice the effort from another seed, on 25 random pairs of this sort, ended over 0.1 eV lower for 8 of 129 structures and as much higher for 1 (by at most 1.2 eV, or 11% of that one's binding against free atoms). It found 6 forms that the first hadn't, and missed 3. With a denser mesh (and a metal one layer thicker) or a wider sheet, the binding per atom of 12 clusters of four against free atoms moved by at most 0.09 eV (2%). Heaped less flat moved by at most 0.11 eV (10% of its mean size), but for one case whose new search missed the lowest heap, by 2.0 eV.", "doubts": ["Some of these results are doubtful; see the notes after them."], "energies_eV": {"heaped less flat, for the whole cluster (positive if flat is lower)": {"r²SCAN+rVV10": 0.93, "RPBE": 0.47, "PBEsol": 0.83}, "binding per atom, against lone adatoms": {"r²SCAN+rVV10": 1.53, "RPBE": 1.87, "PBEsol": 2.37}, "binding of the last atom, against a lone adatom": {"r²SCAN+rVV10": 2.24, "RPBE": 2.43, "PBEsol": 2.9}, "energy per atom over the bulk metal": {"r²SCAN+rVV10": 2.52, "RPBE": 2.34, "PBEsol": 2.51}, "binding per atom, against free atoms": {"r²SCAN+rVV10": 3.47, "RPBE": 3.31, "PBEsol": 4.61}, "binding against two clusters, of 2 and 2 atoms": {"r²SCAN+rVV10": 1.84, "RPBE": 1.73, "PBEsol": 1.97}}, "agreement_on_the_sign": {"heaped less flat, for the whole cluster (positive if flat is lower)": "all 3 methods agree", "binding per atom, against lone adatoms": "all 3 methods agree"}, "reacted_over_the_lowest_intact_in_r²SCAN+rVV10_eV": -0.94, "structures_in_r²SCAN+rVV10": {"surface_cell_ang": [[11.53, 0.0], [5.77, 9.99]], "flat": {"shape": "planar", "raised_atoms": 0, "distances_between_neighbours_ang": [2.28, 2.29, 2.29, 2.29, 2.72], "each_atom's_nearest_in_the_slab_ang": ["Ag 2.79, Ag 2.80", "Ag 2.84, Ag 2.86, Ag 3.01", "Ag 2.82, Ag 2.92, Ag 2.92", "Ag 2.84, Ag 2.86, Ag 3.01"], "heights_over_the_clean_slab's_highest_atom_but_H_ang": [2.34, 2.28, 2.33, 2.28], "largest_move_of_a_slab_atom_but_H_ang": 0.18, "bader_charge_e": 0.89, "atoms'_Hirshfeld_moments_muB": [-0.9, 1.0, -0.9, 1.0], "moment_of_the_cell_muB": 0.4, "work_function_eV": 3.86, "binding_within_the_cluster_lifted_off_and_frozen_eV": 7.46, "binding_of_that_frozen_cluster_to_the_slab_eV": 6.42, "distance_to_its_periodic_image_ang": 8.5, "atoms_from_its_middle_ang": ["Mo 1.59 -0.92 0.03", "Mo -0.68 -1.17 -0.03", "Mo -1.59 0.92 0.02", "Mo 0.68 1.18 -0.03"], "nearest_slab_atoms_ang": ["Ag 0.93 -2.30 -2.31", "Ag 2.46 0.34 -2.30", "Ag -0.46 0.27 -2.48", "Ag -1.98 -2.26 -2.31", "Ag 0.97 2.84 -2.31", "Ag -1.90 2.78 -2.21", "Ag -3.35 0.26 -2.20", "Ag 3.77 -2.18 -2.22"]}, "heaped": {"shape": "three-dimensional", "raised_atoms": 1, "distances_between_neighbours_ang": [2.09, 2.19, 2.6, 2.6, 2.63, 2.63], "each_atom's_nearest_in_the_slab_ang": ["Ag 2.79, Ag 2.80, Ag 3.03", "Ag 2.79, Ag 2.79, Ag 2.99", "Ag 2.79, Ag 2.98, Ag 3.20", "Ag 4.43"], "heights_over_the_clean_slab's_highest_atom_but_H_ang": [2.18, 2.18, 2.3, 4.14], "largest_move_of_a_slab_atom_but_H_ang": 0.26, "bader_charge_e": 0.85, "atoms'_Hirshfeld_moments_muB": [-0.5, 0.5, 0.0, 0.0], "moment_of_the_cell_muB": 0.0, "work_function_eV": 3.74, "binding_within_the_cluster_lifted_off_and_frozen_eV": 7.39, "binding_of_that_frozen_cluster_to_the_slab_eV": 5.55, "distance_to_its_periodic_image_ang": 9.2, "atoms_from_its_middle_ang": ["Mo 0.91 -1.11 -0.52", "Mo 0.95 1.08 -0.52", "Mo -1.42 0.02 -0.40", "Mo -0.44 0.01 1.44"], "nearest_slab_atoms_ang": ["Ag 1.62 -2.59 -2.77", "Ag -2.86 -0.01 -2.79", "Ag 1.60 2.60 -2.77", "Ag 0.11 0.00 -2.96", "Ag 2.96 -0.01 -2.45", "Ag -1.27 2.44 -2.49", "Ag -1.27 -2.44 -2.49"]}, "reacted": {"shape": "three-dimensional", "distances_between_neighbours_ang": [2.14, 2.27, 2.47, 2.56, 2.58, 2.69], "each_atom's_nearest_in_the_slab_ang": ["Ag 2.82, Ag 2.89, Ag 2.91", "Ag 2.86, Ag 2.90, Ag 2.91, Ag 2.93, Ag 2.93, Ag 2.94", "Ag 2.79, Ag 2.83, Ag 2.84", "Ag 2.76, Ag 3.09"], "heights_over_the_clean_slab's_highest_atom_but_H_ang": [2.02, 0.07, 2.2, 2.18], "slab_bonds_parted": {"Ag–Ag": 11}, "largest_move_of_a_slab_atom_but_H_ang": 2.93, "bader_charge_e": 1.27, "atoms'_Hirshfeld_moments_muB": [0.0, 0.0, 0.0, 0.0], "moment_of_the_cell_muB": 0.0, "work_function_eV": 3.97, "distance_to_its_periodic_image_ang": 9.1, "atoms_from_its_middle_ang": ["Mo 0.34 -1.38 0.40", "Mo 0.20 -0.23 -1.55", "Mo -1.29 0.47 0.58", "Mo 0.75 1.14 0.57"], "nearest_slab_atoms_ang": ["Ag 1.76 2.33 -1.71", "Ag -2.74 -0.27 -1.68", "Ag 1.73 -2.75 -1.63", "Ag -2.44 -2.12 0.65", "Ag -1.18 2.37 -1.52", "Ag 3.06 -0.23 -1.46", "Ag -1.16 -2.79 -1.66", "Ag -1.20 -1.06 -3.96", "Ag 0.25 1.44 -3.96", "Ag 1.68 -1.04 -3.95"]}}, "lone_adatom": {"binding_against_the_free_atom_eV": {"r²SCAN+rVV10": 1.94, "RPBE": 1.44, "PBEsol": 2.24}, "in_r²SCAN+rVV10": {"each_atom's_nearest_in_the_slab_ang": ["Ag 2.82, Ag 2.82, Ag 2.84"], "heights_over_the_clean_slab's_highest_atom_but_H_ang": [2.22], "largest_move_of_a_slab_atom_but_H_ang": 0.06, "bader_charge_e": 0.37, "atoms'_Hirshfeld_moments_muB": [4.7], "moment_of_the_cell_muB": 5.1, "work_function_eV": 3.97}}, "free_atom's_unpaired_electrons": {"r²SCAN+rVV10": 6.0, "RPBE": 6.0, "PBEsol": 6.0}, "bulk_metal_cohesive_energy_eV": {"r²SCAN+rVV10": 5.99, "RPBE": 5.65, "PBEsol": 7.12}, "clean_slab_in_r²SCAN+rVV10": {"work_function_eV": 4.53}, "other_runs": "Those of the lone adatom, the clean slab and the other references are in this pair's record of two atoms, and each smaller cluster's in its own.", "notes_on_the_results": {"doubts": ["With 4 Mo a reacted structure lies lower in r²SCAN+rVV10, so the intact ones that the energies use are only metastable."]}, "run_times": ["search for a cluster's structures on the learned potential PET-MAD-S v1.6.0 (68 atoms): 577 s on 8 vCPUs (AMD EPYC).", "search for a cluster's structures on the learned potential PET-OMat-S v1.0.0 (68 atoms): 285 s on 8 vCPUs (AMD EPYC).", "r²SCAN+rVV10 points of a first look at a cluster (first steps chosen on PET-MAD-S v1.6.0, corrected to them), in the DFT code, 7 runs (68 atoms): 303 to 2,715 s each on 8 vCPUs (AMD EPYC, Intel Xeon).", "r²SCAN+rVV10 points of a first look at a cluster (first steps chosen on PET-OMat-S v1.0.0, corrected to them), in the DFT code, 5 runs (68 atoms): 320 to 425 s each on 8 vCPUs (AMD EPYC, Intel Xeon).", "r²SCAN+rVV10 points that relax a cluster (first steps chosen on PET-MAD-S v1.6.0, corrected to them), in the DFT code, 4 runs (68 atoms): 343 to 995 s each on 8 vCPUs (AMD EPYC).", "r²SCAN+rVV10 points that relax a cluster (first steps chosen on PET-OMat-S v1.0.0, corrected to them), in the DFT code (68 atoms): 107 s on 8 vCPUs (AMD EPYC).", "r²SCAN+rVV10 points that relax a cluster, with the search for lower states (first steps chosen on PET-MAD-S v1.6.0, corrected to them), in the DFT code, 3 runs (68 atoms): 1,091 to 1,936 s each on 16 vCPUs (AMD EPYC, Intel Xeon).", "r²SCAN+rVV10 points that relax a cluster, with the search for lower states (first steps chosen on PET-OMat-S v1.0.0, corrected to them), in the DFT code (68 atoms): 1,070 s on 16 vCPUs (Intel Xeon).", "RPBE points that relax a cluster, with the search for lower states (first steps chosen on PET-MAD-S v1.6.0, corrected to them), in the DFT code, 2 runs (68 atoms): 662 to 930 s each on 16 vCPUs (Intel Xeon).", "PBEsol points that relax a cluster, with the search for lower states (first steps chosen on PET-MAD-S v1.6.0, corrected to them), in the DFT code, 2 runs (68 atoms): 700 to 982 s each on 16 vCPUs (Intel Xeon).", "r²SCAN+rVV10 single points of a cluster lifted off its slab, with the search for lower states, in the DFT code, 2 runs (4 atoms): 101 to 149 s each on 8 vCPUs (AMD EPYC)."]}